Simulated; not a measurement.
{"formula": "FrK2TaTe4", "space_group": "I-42m", "property": "Bader charges", "method": {"name": "r²SCAN+rVV10, with Bader's analysis of the density", "program": "our DFT code", "known_error": "In our tests on over 100 crystals, our DFT code's and VASP's mean charges of an element differed by 0.01 e in the median, and by about 0.3 e at most, in perchlorates, where our DFT code's match a calculation with all the electrons."}, "notes": ["A Bader charge is not an oxidation state: in a salt it's usually smaller, and in an alloy it also counts how the atoms share the space.", "Our own script averages the atoms' charges, and gives any maximum of the density on a bond between two like atoms of a non-metal or metalloid to those atoms.", "The values leave out spin–orbit coupling.", "The remaining notes are on the crystal's structure and ground state.", "Nearly all the compounds of Fr from which the hull is built are copies of like elements' compounds, so a missing competing phase is likelier than usual.", "The gap in r²SCAN+rVV10 is typically 20 to 30% too narrow, by our tests."], "values": {"mean_charges_e": {"Fr": 0.75, "K": 0.82, "Ta": 1.48, "Te": -0.97}, "mean_basin_volumes_Å3": {"Fr": 43.5, "K": 24.4, "Ta": 19.0, "Te": 55.6}}, "structure": {"cell": {"a": 8.48, "c": 9.287}, "sites": [["Fr", "2a", 0, 0, 0], ["K", "4c", 0, 0.5, 0], ["Ta", "2b", 0, 0, 0.5], ["Te", "8i", 0.1791, 0.1791, 0.3378]], "relaxed_in": "r²SCAN+rVV10", "starting_structure": "a guess, made by putting other elements into another crystal's structure, with its cell estimated from like compounds, by learned potentials and a fit to DFT's volumes"}, "ground_state": {"method": "r²SCAN+rVV10", "program": "our DFT code", "energy_above_hull_meV_per_atom": 15, "magnetic_order": "none"}, "run_times": {"this_property": ["Our DFT code, r²SCAN+rVV10 single point with Bader charges (8 atoms, 5×5×5 k-mesh): 55 s on 4 vCPUs (Intel Xeon)."]}}